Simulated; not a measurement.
{"material": "Cmcm SrSn(001) on P-3m1 HfS₂(0001)", "family": "metals on semiconductors and insulators", "design": {"substrate": "HfS2", "film": "SrSn", "fit": 1}, "method": "One abrupt interface between two stoichiometric slabs in vacuum, at 0 K, with the film strained to the substrate. Indices are on the axes of each space group's standard setting. Each crystal was relaxed beforehand in r²SCAN+rVV10 in VASP. The learned potential PET-MAD ranked its faces and endings, and with D3 chose the arrangement, and but for magnetic metals and some other magnets set the film's thinning and inner displacements and each slab's far face, which DFT holds as they are. r²SCAN+rVV10 in our DFT code (PAW, 480 eV, dipole correction) relaxed up to 6 Å on each side of the interface, and the same atoms of each slab alone, for up to three pairs of endings. The values are those of the pair with the highest work of separation less the cost of its two cuts, which is the potential's less what the bare slabs gain in DFT. Band edges are those of the unstrained bulk crystals in HSE06, plus any spin–orbit shift from r²SCAN in VASP, lined up by the atoms' potentials in each slab's middle, and followed to the interface along any field there.", "check_against_measurements": {"summary": "The barriers were compared with published measurements on 249 pairs, whatever face was measured and with a pair's two barriers related by its measured gap, and were 0.45 eV off for electrons and 0.53 for holes (root mean square), with the largest misses on wide gaps. Their differences between two substrates under one metal beat predicting none, though for electrons only narrowly without the gaps of over 5 eV, but those between two metals on one substrate didn't: they were 0.44 eV off against 0.38, though 70% of those measured at 0.2 eV or more had the right sign. The works were compared with those of 62 pairs, mostly from liquid drops on ceramics or glass and then raised by 28% (the median by which the solid metals' calculated surface energies exceed their liquids' measured surface tensions), and were 0.76 J/m² too high on average, most of all on nitrides, SiC and diamond, and their differences were worse than predicting none (1.04 against 0.54 J/m²). The dipole is unchecked. Where two metals' barriers were calculated to differ by 0.65 eV or more, the measured difference was typically a third of that, so a ranking of metals is the calculation's, and may not hold in real contacts. The 25 electron barriers that were calculated at 0.6 eV or less, with 1.5 eV or more for holes, were 0.5 eV too low on average. About a fifth of the library was added after this comparison: most of its magnets, ordered alloys and semimetals, every crystal of over 24 atoms, and those with Pr, Nd or a noble gas. Eleven electron barriers with those metals, seven of them Cr's, were then 0.77 eV off, or 0.43 without Cr on BN, which was 2.2 eV too low. Three more were stopped unfinished.", "properties": {"electron barrier": {"bar": "missed, with an error in a change of substrate of 0.63 eV, against a bar of 0.40 and 1.31 for predicting no change", "least_change_taken_as_resolved": "0.65 eV"}, "hole barrier": {"bar": "missed, with an error in a change of substrate of 0.80 eV, against a bar of 0.40 and 1.71 for predicting no change", "least_change_taken_as_resolved": "0.8 eV"}}, "failed": {"a barrier's change between two metals on one substrate": "an error of 0.44 eV, against a bar of 0.40 and 0.38 for predicting no change", "work of separation": "an error in a change of 1.04 J/m², against a bar of 0.45 and 0.54 for predicting no change"}}, "known_limit": "Against measurements of liquid metals on crystals with a gap, this method's works of separation did worse than predicting no change. They are those of ideal, clean faces, and can be many times the measured ones, above all on diamond, SiC and nitrides.", "warnings": ["Nothing tests how far the two crystals would react in time, or whether this interface could be grown. Other faces, endings or oxygen contents can give very different values."], "caution": "Some of these results are doubtful; see the notes after them.", "substrate": {"formula": "HfS2", "space_group": "P-3m1", "lattice_lengths_A": [3.63, 3.63, 5.885], "face": "(0001)", "cells_in_the_ending": 1, "outer_planes_before_relaxing": "S, Hf at 1.4 Å, S at 2.9 Å", "on_the_relaxed_bare_face": "each element's outermost atom lies at a depth of 0.0 Å for S and 1.4 Å for Hf", "hse06_gap_eV": 1.85, "r2scan_rvv10_gap_without_spin_orbit_coupling_eV": 1.33, "spin_orbit_coupling_included": true, "bare_ionisation_energy_eV": 6.81, "bare_electron_affinity_eV": 4.96}, "film": {"formula": "SrSn", "space_group": "Cmcm", "lattice_lengths_A": [5.071, 12.067, 4.5], "face": "(001)", "cells_in_the_ending": 1, "outer_planes_before_relaxing": "SrSn, SrSn at 2.2 Å", "on_the_relaxed_bare_face": "each element's outermost atom lies at a depth of 0.0 Å for Sr and 0.0 Å for Sn", "note": "The lattice lengths are the unstrained crystal's, and the bare levels the strained film's.", "bare_work_function_eV": 3.28}, "fit": "3 cells of SrSn(001) on 8 of HfS₂(0001), with [3-10] along [5-4-10], in 91.3 Å² and 132 atoms; the film is strained by +4.2% and −4.6% in the plane and +0.9% along its normal", "values": {"electron_barrier_eV": 0.23, "hole_barrier_eV": 1.62, "work_of_separation_J_per_m2": 0.68, "shortest_distance_across_A": 2.96, "interface_dipole_eV": -1.91}, "standard_errors": {"electron_barrier_eV": 0.2, "hole_barrier_eV": 0.2, "interface_dipole_eV": 0.2}, "definitions": {"electron_barrier_eV": "The substrate's conduction edge less the Fermi level.", "hole_barrier_eV": "The Fermi level less the substrate's valence edge.", "work_of_separation_J_per_m2": "The energy to part the interface into two relaxed slabs, with the film still strained.", "shortest_distance_across_A": "The shortest distance between an atom of the substrate and one of the film.", "interface_dipole_eV": "How far joining raises the film's levels against the substrate's, from where a common vacuum level puts them.", "standard_errors": "Rough allowances for tied endings, a field in a slab, charge in r²SCAN's bands or a semimetal's gap on the k-mesh. They aren't statistical, and leave out the method's own error."}, "search": ["the learned potential PET-MAD, with D3's dispersion, relaxed 32 placings, and has a work of separation of 0.79 J/m² for this one", "HfS₂ ends, before relaxing and in one cell of its face, in S, Hf at 1.4 Å, S at 2.9 Å", "SrSn ends, before relaxing and in one cell of its face, in SrSn, SrSn at 2.2 Å"], "other_endings": [], "bonding": "shortest distance across 2.96 Å (Sr–S, the film's atom first); contacts within 1.17 times their covalent radii and 0.7 Å of both atoms' shortest: Sr–S 7.7 per nm² at 2.96–3.16 Å", "structure": {"cell_A": [[-1.815, 9.431, 0.0], [-9.075, -3.144, 0.0], [0.0, 0.0, 48.0]], "symbols": "S Hf S S Hf S S Hf S S Hf S S Hf S S Hf S S Hf S S Hf S S Hf S S Hf S S Hf S S Hf S S Hf S S Hf S S Hf S S Hf S S Hf S S Hf S S Hf S S Hf S S Hf S S Hf S S Hf S S Hf S S Hf S S Hf S S Hf S S Hf S S Hf S S Hf S S Hf S S Hf S Sr Sn Sr Sn Sr Sn Sr Sn Sr Sn Sr Sn Sr Sn Sr Sn Sr Sn Sr Sn Sr Sn Sr Sn Sr Sn Sr Sn Sr Sn Sr Sn Sr Sn Sr Sn", "substrate_atoms": 96, "positions_from_the_learned_potential_A": [[-5.45, 1.04, 6.59], [-7.27, -0.01, 8.03], [-7.26, 2.09, 9.46], [-5.44, 1.05, 12.47], [-7.26, -0.0, 13.91], [-7.26, 2.1, 15.35], [-5.44, 1.05, 18.36], [-7.26, -0.0, 19.8], [-7.26, 2.1, 21.23], [-5.43, 1.04, 24.16], [-7.27, -0.01, 25.54], [-7.25, 2.08, 27.07], [-7.26, 4.18, 6.59], [-9.08, 3.13, 8.03], [-9.08, 5.23, 9.46], [-7.26, 4.19, 12.47], [-9.07, 3.14, 13.91], [-9.07, 5.24, 15.35], [-7.26, 4.19, 18.36], [-9.07, 3.14, 19.8], [-9.07, 5.24, 21.23], [-7.28, 4.18, 24.17], [-9.09, 3.13, 25.6], [-9.06, 5.26, 27.06], [-1.82, 1.04, 6.59], [-3.64, -0.01, 8.03], [-3.63, 2.09, 9.46], [-1.81, 1.05, 12.47], [-3.63, -0.0, 13.91], [-3.63, 2.1, 15.35], [-1.81, 1.05, 18.36], [-3.63, -0.0, 19.8], [-3.63, 2.1, 21.23], [-1.83, 1.08, 24.18], [-3.62, 0.02, 25.59], [-3.66, 2.11, 27.12], [-3.63, 4.18, 6.59], [-5.45, 3.13, 8.03], [-5.45, 5.23, 9.46], [-3.63, 4.19, 12.47], [-5.44, 3.14, 13.91], [-5.44, 5.24, 15.35], [-3.63, 4.19, 18.36], [-5.44, 3.14, 19.8], [-5.44, 5.24, 21.23], [-3.61, 4.18, 24.18], [-5.45, 3.14, 25.55], [-5.45, 5.25, 27.03], [-5.45, 7.33, 6.59], [-7.27, 6.27, 8.03], [-5.45, -1.06, 9.46], [-5.44, 7.33, 12.47], [-7.26, 6.29, 13.91], [-5.44, -1.05, 15.35], [-5.44, 7.33, 18.36], [-7.26, 6.29, 19.8], [-5.44, -1.05, 21.23], [-5.44, 7.36, 24.17], [-7.25, 6.29, 25.55], [-5.45, -1.06, 27.05], [-7.26, -2.1, 6.59], [-1.82, 9.42, 8.03], [-9.08, -1.06, 9.46], [-7.26, -2.1, 12.47], [0.0, 0.0, 13.91], [-9.07, -1.05, 15.35], [-7.26, -2.1, 18.36], [0.0, 0.0, 19.8], [-9.07, -1.05, 21.23], [-7.25, -2.1, 24.13], [-9.07, -3.12, 25.55], [-9.05, -1.06, 27.09], [-9.08, 1.04, 6.59], [-1.82, 3.13, 8.03], [-1.82, 5.23, 9.46], [-9.07, 1.05, 12.47], [-1.81, 3.14, 13.91], [-1.81, 5.24, 15.35], [-9.07, 1.05, 18.36], [-1.81, 3.14, 19.8], [-1.81, 5.24, 21.23], [-9.11, 1.05, 24.18], [-1.81, 3.15, 25.63], [-1.84, 5.26, 27.14], [-1.82, 7.33, 6.59], [-3.64, 6.27, 8.03], [-3.63, 8.38, 9.46], [-1.81, 7.33, 12.47], [-3.63, 6.29, 13.91], [-3.63, 8.38, 15.35], [-1.81, 7.33, 18.36], [-3.63, 6.29, 19.8], [-3.63, 8.38, 21.23], [-1.8, 7.33, 24.17], [-3.63, 6.29, 25.55], [-3.61, 8.39, 27.07], [-9.2, 1.77, 41.39], [-3.37, 6.78, 41.41], [-10.46, 5.28, 39.08], [-7.3, 3.46, 39.05], [-9.24, 1.8, 36.74], [-3.3, 6.71, 36.74], [-10.56, 5.32, 34.42], [-7.32, 3.46, 34.46], [-9.27, 1.97, 32.08], [-3.33, 6.74, 32.07], [-1.73, 8.56, 29.46], [-7.22, 3.97, 30.02], [-6.78, 5.96, 41.39], [-8.21, -1.6, 41.41], [-6.22, 0.04, 39.08], [-4.88, 7.65, 39.05], [-6.82, 5.99, 36.74], [-8.14, -1.67, 36.74], [-6.31, 0.11, 34.43], [-4.89, 7.67, 34.46], [-7.0, 6.09, 32.44], [-8.14, -1.64, 32.12], [-6.55, 0.29, 29.46], [-5.27, 7.34, 30.01], [-2.54, 0.72, 41.39], [-5.79, 2.59, 41.41], [-3.8, 4.23, 39.08], [-0.64, 2.41, 39.05], [-2.58, 0.75, 36.74], [-5.72, 2.52, 36.74], [-3.84, 4.25, 34.39], [-0.72, 2.46, 34.37], [-2.76, 0.68, 32.08], [-5.73, 2.57, 32.06], [-3.77, 4.24, 29.33], [-0.82, 2.51, 30.1]], "relaxed_positions_A": [[-5.45, 1.04, 6.59], [-7.27, -0.01, 8.03], [-7.26, 2.09, 9.46], [-5.44, 1.05, 12.47], [-7.26, 0.0, 13.91], [-7.26, 2.1, 15.35], [-5.44, 1.05, 18.36], [-7.26, 0.0, 19.8], [-7.26, 2.1, 21.23], [-5.44, 1.04, 24.18], [-7.3, -0.0, 25.58], [-7.26, 2.09, 27.07], [-7.26, 4.18, 6.59], [-9.08, 3.13, 8.03], [-9.08, 5.23, 9.46], [-7.26, 4.19, 12.47], [-9.07, 3.14, 13.91], [-9.07, 5.24, 15.35], [-7.26, 4.19, 18.36], [-9.07, 3.14, 19.8], [-9.07, 5.24, 21.23], [-7.28, 4.17, 24.18], [-9.08, 3.12, 25.62], [-9.06, 5.26, 27.08], [-1.82, 1.04, 6.59], [-3.64, -0.01, 8.03], [-3.63, 2.09, 9.46], [-1.81, 1.05, 12.47], [-3.63, 0.0, 13.91], [-3.63, 2.1, 15.35], [-1.81, 1.05, 18.36], [-3.63, 0.0, 19.8], [-3.63, 2.1, 21.23], [-1.84, 1.08, 24.19], [-3.62, 0.02, 25.61], [-3.66, 2.09, 27.16], [-3.63, 4.18, 6.59], [-5.45, 3.13, 8.03], [-5.45, 5.23, 9.46], [-3.63, 4.19, 12.47], [-5.44, 3.14, 13.91], [-5.44, 5.24, 15.35], [-3.63, 4.19, 18.36], [-5.44, 3.14, 19.8], [-5.44, 5.24, 21.23], [-3.61, 4.18, 24.2], [-5.44, 3.13, 25.58], [-5.47, 5.25, 27.04], [-5.45, 7.33, 6.59], [-7.27, 6.27, 8.03], [-5.45, -1.06, 9.46], [-5.44, 7.33, 12.47], [-7.26, 6.29, 13.91], [-5.44, -1.05, 15.35], [-5.44, 7.33, 18.36], [-7.26, 6.29, 19.8], [-5.44, -1.05, 21.23], [-5.43, 7.36, 24.18], [-7.26, 6.29, 25.55], [-5.45, -1.07, 27.08], [-7.26, -2.1, 6.59], [-1.82, 9.42, 8.03], [-9.08, -1.06, 9.46], [-7.26, -2.1, 12.47], [0.0, 0.0, 13.91], [-9.07, -1.05, 15.35], [-7.26, -2.1, 18.36], [0.0, 0.0, 19.8], [-9.07, -1.05, 21.23], [-7.25, -2.1, 24.15], [-9.09, -3.1, 25.58], [-9.06, -1.05, 27.12], [-9.08, 1.04, 6.59], [-1.82, 3.13, 8.03], [-1.82, 5.23, 9.46], [-9.07, 1.05, 12.47], [-1.81, 3.14, 13.91], [-1.81, 5.24, 15.35], [-9.07, 1.05, 18.36], [-1.81, 3.14, 19.8], [-1.81, 5.24, 21.23], [-9.12, 1.06, 24.19], [-1.79, 3.13, 25.66], [-1.83, 5.27, 27.17], [-1.82, 7.33, 6.59], [-3.64, 6.27, 8.03], [-3.63, 8.38, 9.46], [-1.81, 7.33, 12.47], [-3.63, 6.29, 13.91], [-3.63, 8.38, 15.35], [-1.81, 7.33, 18.36], [-3.63, 6.29, 19.8], [-3.63, 8.38, 21.23], [-1.8, 7.33, 24.18], [-3.62, 6.29, 25.58], [-3.63, 8.39, 27.07], [-9.22, 1.78, 41.49], [-3.39, 6.79, 41.51], [-10.48, 5.29, 39.18], [-7.31, 3.48, 39.15], [-9.25, 1.81, 36.84], [-3.32, 6.73, 36.84], [-10.56, 5.32, 34.49], [-7.34, 3.48, 34.54], [-9.31, 1.9, 32.18], [-3.36, 6.77, 32.19], [-1.71, 8.5, 29.49], [-7.31, 3.69, 30.04], [-6.8, 5.97, 41.49], [-8.23, -1.59, 41.51], [-6.24, 0.05, 39.18], [-4.89, 7.67, 39.15], [-6.83, 6.0, 36.84], [-8.16, -1.65, 36.84], [-6.31, 0.11, 34.49], [-4.91, 7.68, 34.55], [-6.97, 6.07, 32.31], [-8.2, -1.61, 32.18], [-6.48, 0.29, 29.49], [-5.07, 7.56, 30.04], [-2.56, 0.73, 41.49], [-5.81, 2.6, 41.51], [-3.82, 4.25, 39.18], [-0.66, 2.43, 39.15], [-2.6, 0.77, 36.84], [-5.74, 2.54, 36.84], [-3.87, 4.27, 34.46], [-0.7, 2.45, 34.5], [-2.72, 0.74, 32.18], [-5.78, 2.58, 32.19], [-3.89, 4.3, 29.36], [-0.81, 2.5, 30.04]], "largest_force_eV_per_A": 0.024}, "notes_on_the_results": {"warnings": ["The Fermi level has reached r²SCAN's own conduction band, whose carriers hold it back, so the barriers are less sure. The edges are read just behind the relaxed atoms."]}, "run_times": ["structure search with the learned potential PET-MAD and D3 (132 atoms): 253 s on 16 vCPUs (AMD EPYC).", "r²SCAN+rVV10 potentials and edges of a bulk crystal in our DFT code (3 atoms): 5 s on 16 vCPUs (AMD EPYC).", "HSE06 band edges of a bulk crystal in our DFT code (3 atoms): 8 s on 16 vCPUs (AMD EPYC).", "r²SCAN+rVV10 relaxation of a slab in our DFT code, 3 runs (36 to 132 atoms): 21 to 313 s each on 16 vCPUs (AMD EPYC).", "r²SCAN+rVV10 single point of a slab in our DFT code, 3 runs (36 to 132 atoms): 31 to 380 s each on 16 vCPUs (AMD EPYC)."]}